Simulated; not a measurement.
{"material": "R-3m RbLaO₂(0001) on P-3m1 GeSb₄Te₇(0001)", "family": "junctions of semiconductors and insulators", "design": {"substrate": "GeSb4Te7", "film": "RbLaO2", "fit": 1}, "method": "Our DFT code. r²SCAN+rVV10 with PAW at 480 eV and a dipole correction, on two stoichiometric slabs that meet at one interface, in vacuum. A metal's slab is about 12 Å thick, and another's about 18 to 22 Å, or less in the densest crystals. The learned potential PET-MAD, with D3, thins the strained film, relaxes each slab's far face, and searches the placings of a few stored endings. It moves a magnetic metal, and some other magnets, only as a whole, and those thin as a usual metal does. For up to three pairs of endings, DFT then relaxes up to 6 Å on each side of the interface, with the rest of the film rigid, and the same atoms of each slab alone. The values are those of the pair with the highest work of separation less the cost of its two cuts, which is the potential's less what the bare slabs gain in DFT. Band edges are the unstrained bulk crystals' in HSE06, plus spin–orbit shifts from r²SCAN in VASP where an element is as heavy as Cu (in a magnet, only with Se, Br, Te or I). They are lined up by the atoms' potentials in each slab's middle, and followed to the interface along any field there. Where a metal's carriers enter r²SCAN's own bands, they are read just behind the relaxed atoms. The crystals were relaxed once beforehand in VASP's r²SCAN+rVV10, and PET-MAD ranked their faces.", "check_against_measurements": {"summary": "The valence offsets were compared with published measurements on 103 pairs, whatever face was measured, and the conduction offsets on 40, many of them derived from measured gaps. They were 0.91 and 0.93 eV off (root mean square). Half of the valence offsets were within 0.38 eV, but 19 missed by over 1 eV, and the worst by 3.9 eV. Sorted afterwards, those with a face that is said to be made neutral by a partly filled plane, or with a warning of a field, did no better than predicting no change, and those with a gap of over 6 eV were about 1.2 eV off. The work and the dipole are unchecked. About a fifth of the library was added after this comparison: most of its magnets, ordered alloys and semimetals, every crystal of over 24 atoms, and those with Pr, Nd or a noble gas.", "properties": {"valence offset": {"bar": "missed, with a mean error in a change of 0.92 eV, against a bar of 0.35 and 1.76 for predicting no change", "least_change_taken_as_resolved": "0.95 eV"}, "conduction offset": {"bar": "missed, with a mean error in a change of 0.70 eV, against a bar of 0.35 and 1.42 for predicting no change", "least_change_taken_as_resolved": "0.95 eV"}}}, "known_limit": "Our DFT code often warns that a k-mesh, which is shifted off Γ, lacks the crystal's symmetry. For 107 bulk crystals with that warning, the HSE06 gaps were within 0.1 eV of VASP's. Its effect on the slabs is untested.", "no_result": "The electrons did not reach self-consistency.", "run_times": ["structure search with the learned potential PET-MAD and D3 (84 atoms): 91 s on 16 vCPUs (AMD EPYC).", "r²SCAN+rVV10 potentials and edges of a bulk crystal in our DFT code, 2 runs (4 to 12 atoms): 8 to 17 s each on 16 vCPUs (AMD EPYC).", "HSE06 band edges of a bulk crystal in our DFT code, 2 runs (4 to 12 atoms): 8 to 36 s each on 16 vCPUs (AMD EPYC)."]}